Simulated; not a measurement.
{"formula": "AuGeP", "space_group": "C2", "property": "lattice thermal conductivity", "of": {"temperature_K": 300}, "method": {"name": "the phonons' Boltzmann equation with three-phonon, four-phonon and isotope scattering, and wave-like tunnelling between branches, on forces from r²SCAN", "program": "The DFT code, phono3py 4.13 and FourPhonon 1.3, with our own scripts for the force constants", "known_error": "In our test of r²SCAN near 300 K on 44 crystals that are bonded in three dimensions, it lay typically 13% above single crystals' measured values and 50% above polycrystals', and one in ten was off by a factor of 2."}, "notes": ["The conductivity is a mean over directions, for the perfect lattice as it is at 0 K, whether or not that survives to this temperature.", "The force constants were fitted to the forces in 244 randomly displaced supercells, with Born charges found by perturbation theory with r²SCAN.", "The strongest bonds set the cubic forces' share, which says little of a loosely held atom.", "The carriers' medians are weighted by the heat that each mode carries, and that of the free path needn't be the product of the other two. These medians follow whichever modes still carry the heat, so more scattering can raise them.", "Branches are counted from the lowest at each wavevector.", "The phonons' mesh has 2,178 wavevectors, and a listed mode's share of the heat is that of all its equivalent wavevectors together. The modes nearest Γ also stand for the longer waves that the mesh misses, so their shares, and those of the lowest frequencies, depend on the mesh.", "The grains' walls are taken to scatter every phonon. The values by axis within one grain include tunnelling.", "The crystal is taken as perfectly ordered, and any mixing of its elements on one kind of site, as in a solid solution, would usually lower the conductivity, and greatly if their masses differ widely.", "Wavevectors q are in the reciprocal axes of the conventional cell.", "The values leave out spin–orbit coupling."], "caution": "The crystal's structure or ground state is in some doubt; see the notes after the results.", "values": {"conductivity_W_per_m_K": 26, "conductivity_by_axis_W_per_m_K": {"a": 21, "b": 30, "c": 32}, "principal_conductivities_W_per_m_K": [16, 30, 32], "isotopically_pure_conductivity_W_per_m_K": 26, "conductivity_in_100_nm_grains_W_per_m_K": 9.2, "conductivity_by_axis_within_one_100_nm_grain_W_per_m_K": {"a": 7.2, "b": 11, "c": 12}, "frequency_below_which_heat_is_carried_in_100_nm_grains_cm-1": {"50%": 63, "90%": 99}, "percent_of_heat_by_the_lowest_three_branches_in_100_nm_grains": 78, "lattice_thermal_diffusivity_mm2_per_s": 14, "isochoric_heat_capacity_MJ_per_m3_K": 1.87, "heat_carriers": {"median_free_path_nm": 190, "median_speed_km_per_s": 2.1, "median_lifetime_ps": 77, "percent_of_heat_capacity_that_carries_half_the_heat": 1.6}, "frequency_below_which_heat_is_carried_cm-1": {"50%": 48, "90%": 82}, "percent_of_heat_by_frequency_cm-1": {"0 to 10": 2, "10 to 20": 11, "20 to 30": 12, "30 to 40": 14, "40 to 50": 12, "50 to 60": 15, "60 to 70": 12, "70 to 80": 10, "80 to 90": 6, "90 to 100": 2, "over 100": 4}, "percent_of_heat_by_branch": {"1": 36, "2": 29, "3": 24, "4": 5, "5": 1, "6": 1, "7 to 18": 2}, "modes_that_carry_the_most_heat": [{"branch": 3, "at": "q = (0, 1/11, 0)", "equivalent_wavevectors": 2, "frequency_cm-1": 26, "speed_km_per_s": 5.1, "lifetime_ps": 320, "percent_of_heat": 1.8}, {"branch": 1, "at": "q = (0, 0, 1/11)", "equivalent_wavevectors": 2, "frequency_cm-1": 14, "speed_km_per_s": 2.7, "lifetime_ps": 900, "percent_of_heat": 1.5}, {"branch": 1, "at": "q = (0, 1/11, 1/11)", "equivalent_wavevectors": 4, "frequency_cm-1": 15, "speed_km_per_s": 2.2, "lifetime_ps": 780, "percent_of_heat": 1.4}, {"branch": 3, "at": "q = (1/9, 0, 0)", "equivalent_wavevectors": 2, "frequency_cm-1": 19, "speed_km_per_s": 3.3, "lifetime_ps": 520, "percent_of_heat": 1.3}, {"branch": 3, "at": "q = (0, 0, 1/11)", "equivalent_wavevectors": 2, "frequency_cm-1": 27, "speed_km_per_s": 5.3, "lifetime_ps": 200, "percent_of_heat": 1.3}, {"branch": 3, "at": "q = (1/9, 1/11, 0)", "equivalent_wavevectors": 4, "frequency_cm-1": 31, "speed_km_per_s": 4.5, "lifetime_ps": 170, "percent_of_heat": 1.3}, {"branch": 1, "at": "q = (0, 1/11, 0)", "equivalent_wavevectors": 2, "frequency_cm-1": 9, "speed_km_per_s": 1.9, "lifetime_ps": 1600, "percent_of_heat": 1.3}, {"branch": 1, "at": "q = (1/9, 0, 0)", "equivalent_wavevectors": 2, "frequency_cm-1": 10, "speed_km_per_s": 2.1, "lifetime_ps": 1100, "percent_of_heat": 1.2}], "heat_capacity_weighted_anharmonic_linewidth_percent_of_frequency": 0.48, "cubic_forces_at_classical_thermal_displacements_percent_of_harmonic": 14, "four_phonon_percent_of_heat_carrying_phonons_scattering": 8, "tunnelling_percent_of_conductivity": 0}, "structure": {"cell": {"a": 7.347, "b": 6.091, "c": 6.162, "beta": 119.51}, "sites": [["Au", "4c", 0.2456, 0, 0.2577], ["Ge", "4c", 0.1901, 0.381, 0.0845], ["P", "4c", 0.1723, 0.1295, 0.579]], "relaxed_in": "r²SCAN", "starting_structure": "a guess, made by putting other elements into another crystal's structure, and relaxing or resizing it with learned potentials"}, "ground_state": {"method": "r²SCAN", "program": "dft", "energy_above_hull_meV_per_atom": 35, "magnetic_order": "none"}, "notes_on_the_results": {"notes": ["The direction of the lowest principal value lies 3° from the normal to b and c.", "The conductivity would be 9% higher without four-phonon scattering, and 1% lower in the relaxation-time approximation.", "Our own correction for the longest sound waves, which phono3py's mesh samples poorly, gives 9% of the conductivity.", "By the fitted force constants, the lowest optical mode at Γ is 77 cm⁻¹, with 97% of its kinetic energy on Au; and the lowest mode of the waves that double the cell, at the zone-boundary point q = (1, 0, 0), is 39 cm⁻¹, moving the atoms mostly along b, with 74% of its kinetic energy on Au and 19% on Ge. Under 40 cm⁻¹ the fit can be off by tens of cm⁻¹, and can hide a weak instability. A mode can be low because its atoms are heavy, so these shares needn't show which atom is held most loosely.", "A separate calculation of its harmonic spectrum, by frozen waves, found no imaginary mode at its own wavevectors.", "The remaining notes are on the crystal's structure and ground state.", "The crystal lies 35 meV per atom above another structure of this formula, one from our own calculations in space group Cc.", "In r²SCAN, a gap as narrow as this crystal's is often half the real one, or less."]}, "run_times": {"this_property": ["Drawing of randomly displaced supercells: 2 s on 4 vCPUs (AMD EPYC).", "r²SCAN single point, 234 runs: from 12 s (18 atoms, 18 k-points) to 33 s (30 atoms, 12 k-points) on 4 vCPUs (AMD EPYC), summing to 80 min.", "r²SCAN single point, 14 runs: from 10 s (30 atoms, 16 k-points) to 19 s (30 atoms, 24 k-points) on 16 vCPUs (AMD EPYC), summing to 3.0 min.", "r²SCAN DFPT permittivity and Born charges with their ground state (6 atoms, 175 k-points, 972-point k-mesh for the density and further k-points of its own for the field's response): 2.8 min on 16 vCPUs (AMD EPYC).", "phono3py and FourPhonon, phonon Boltzmann transport with three-phonon scattering and randomly sampled four-phonon processes, after a fit of force constants to given forces (6 atoms, 2,178 three-phonon q-points): 9.2 min on 16 vCPUs (Intel Xeon).", "Together these used 9.4 vCPU-hours."]}}